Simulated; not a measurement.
{"property": "ideal tensile strength", "host": "TaAl3", "host_structure": "D0₂₂", "load": "tension along [0 0 1]", "hydrostatic_pressure_GPa": -2, "series": ["The ideal strength of D0₂₂ TaAl3 in tension along [0 0 1], by pressure"], "definition": "The crystal is stretched along [0 0 1], which is z, with its atoms and the other five stresses relaxed. The x axis is along [1 0 0]. The pressure, which is negative in tension, is applied first and kept. Strains are from that state, and stresses are beyond it. The ideal strength is the first peak of the true stress against the engineering strain, along a path that keeps the cell's periodicity and the symmetry that the load leaves. It is an upper bound for a crystal with no defects, and real ones usually fail far below it.", "method": "r²SCAN, PBEsol and RPBE each relaxed the crystal and followed its own path, in VASP 6.6.1 (a patched build), in a cell of 4 atoms with 3,087 k-points and Methfessel–Paxton smearing of 0.2 eV. All values are from plane waves to 600 eV and the PAW datasets Ta_sv_GW and Al. Stresses were corrected for the basis's Pulay stress. An optimiser of ours relaxed whatever the load's symmetry leaves free, until what was left should change the stress by about 1% or 0.02 GPa, though a point, even the peak, can be some 6% high where the crystal is about to give way. The highest point was then nudged, within that symmetry, and relaxed again more tightly. A fall of under 2% or 0.12 GPa isn't counted as a peak. The peak is the highest calculated point, so its strain can be off by half a step, and its stress can be about 2% low. The runs had no spin, and at the highest stress a start from parallel moments found no lower state. r²SCAN's path was tested near its highest stress, and further back if it was unstable there. The test took the phonons by finite displacements (Phonopy), at the 8 wavevectors of a supercell of 32 atoms with 128 k-points, and long waves in every direction from the elastic constants under that stress. It misses instabilities at other wavevectors, and any that has healed by that strain. Wavevectors are in the conventional cell's reciprocal vectors. There is no spin–orbit coupling, zero-point motion or temperature.", "known_errors": "Values of this sort haven't been checked against measurements. In a sample of cases, a finer k-mesh with less smearing moved most peaks by under 1%, but several metals' by up to 7%. Where a curve pauses, the mesh can also decide whether that pause counts as the first peak, and so change the value severalfold. Single points in a second code, our DFT code, on the same structures gave most peak stresses within 2%, and all over 1 GPa within 6%. A metal's first slope is less certain than its peak. ", "peak_stress_GPa": {"r2SCAN": 31.0, "PBEsol": 29.3, "RPBE": 26.0}, "agreement": "The methods span 5 GPa, or 17% of their mean size.", "strain_at_the_peak_percent": {"r2SCAN": 25.0, "PBEsol": 25.0, "RPBE": 22.5}, "how_the_path_ends": {"r2SCAN, PBEsol and RPBE": "The stress passes through a smooth peak."}, "earlier_instability": "In r²SCAN the path becomes unstable at about 14.9% strain and 27.3 GPa, which is 88% of its highest stress, by a soft phonon at q = (0.5, 0.5, 0). Beyond that the crystal would leave this path. It may fail there, or turn into a less symmetric form that carries more, which wasn't followed.", "unstrained_crystal": {"space_group": "I4/mmm (139)", "conventional_cell_to_which_the_indices_refer": {"r2SCAN": {"a_ang": 3.851, "c_ang": 8.538}, "PBEsol": {"a_ang": 3.849, "c_ang": 8.547}, "RPBE": {"a_ang": 3.902, "c_ang": 8.658}}, "structure_r2SCAN": {"cell_ang": [[-1.925, 1.925, 4.269], [1.925, -1.925, 4.269], [1.925, 1.925, -4.269]], "atoms_ang": ["Ta 0.000 0.000 0.000", "Al 0.000 0.000 4.269", "Al 0.000 1.925 2.134", "Al 1.925 0.000 2.134"]}}, "path_r2SCAN": {"columns": ["strain_percent", "stress_GPa", "enthalpy_meV_per_atom", "volume_change_percent", "strain_along_x_percent", "strain_along_y_percent", "the_Ta–Al_bond_that_stretches_most_ang"], "rows": ["0.0 | 0.0 | 0.0 | 0.0 | 0.0 | 0.0 | 2.875", "1.0 | 2.68 | 1.3 | 0.7 | -0.1 | -0.1 | 2.889", "2.5 | 6.49 | 8.1 | 1.8 | -0.3 | -0.3 | 2.91", "5.0 | 12.3 | 31.2 | 3.7 | -0.6 | -0.6 | 2.947", "7.5 | 17.3 | 67.4 | 5.7 | -0.8 | -0.8 | 2.985", "10.0 | 21.5 | 114.6 | 7.8 | -1.0 | -1.0 | 3.024", "12.5 | 24.9 | 170.9 | 10.0 | -1.1 | -1.1 | 3.064", "15.0 | 27.4 | 234.1 | 12.2 | -1.2 | -1.2 | 3.105", "17.5 | 29.2 | 302.4 | 14.4 | -1.3 | -1.3 | 3.146", "20.0 | 30.4 | 374.1 | 16.5 | -1.5 | -1.5 | 3.187", "22.5 | 30.9 | 447.7 | 18.7 | -1.6 | -1.6 | 3.229", "25.0 | 31.0 | 521.8 | 21.0 | -1.6 | -1.6 | 3.272", "27.5 | 30.6 | 595.4 | 23.2 | -1.7 | -1.7 | 3.315", "30.0 | 29.9 | 667.5 | 25.4 | -1.8 | -1.8 | 3.358"]}, "tests_of_stability_r2SCAN": {"columns": ["strain_percent", "lowest_phonon", "stiffness_of_the_softest_long_wave_GPa"], "rows": ["12.5 | 1.54 THz at q = (0.5, 0.5, 0) | 42.9", "15.0 | 0.30i THz at q = (0.5, 0.5, 0) | 35.0", "17.5 | 1.50i THz at q = (0.5, 0.5, 0) | 25.4", "20.0 | 2.13i THz at q = (0.5, 0.5, 0) | 5.2"]}, "path_PBEsol_strain_percent_and_stress_GPa": "0.0 0.0; 1.0 2.55; 2.5 6.19; 5.0 11.7; 7.5 16.4; 10.0 20.4; 12.5 23.5; 15.0 25.9; 17.5 27.6; 20.0 28.7; 22.5 29.3; 25.0 29.3; 27.5 29.0; 30.0 28.4", "path_RPBE_strain_percent_and_stress_GPa": "0.0 0.0; 1.0 2.34; 2.5 5.65; 5.0 10.6; 7.5 14.9; 10.0 18.4; 12.5 21.2; 15.0 23.3; 17.5 24.7; 20.0 25.6; 22.5 26.0; 25.0 25.9; 27.5 25.5; 30.0 24.9", "at_the_highest_stress_r2SCAN": {"space_group": "I4/mmm (139)", "stresses_xx_yy_zz_yz_xz_xy_GPa_tension_positive": [0.04, 0.04, 31.0, 0.0, 0.0, 0.0], "bonds_in_the_cell_with_their_lengths_unstrained_and_here_ang": ["8 Ta–Al: 2.87 to 3.27", "8 Al–Al: 2.87 to 3.27", "4 Ta–Al: 2.72 to 2.68", "4 Al–Al: 2.72 to 2.68"], "structure": {"cell_ang": [[-1.894, 1.894, 5.336], [1.894, -1.894, 5.336], [1.894, 1.894, -5.336]], "atoms_ang": ["Ta 0.000 0.000 0.000", "Al 0.000 0.000 5.336", "Al 0.000 1.894 2.668", "Al 1.894 0.000 2.668"]}}, "run_times": ["r²SCAN relaxation of the crystal, in VASP, 2 runs (4 atoms): 239 to 631 s each on 16 vCPUs (AMD EPYC, Intel Xeon).", "r²SCAN relaxations along the path, in VASP, 2 runs (4 atoms): 513 to 1,235 s each on 16 vCPUs (AMD EPYC, Intel Xeon).", "r²SCAN single point at the peak, and a trial of moments, in VASP (4 atoms): 458 s on 16 vCPUs (AMD EPYC).", "r²SCAN phonons and stiffness of the unstrained crystal, in VASP (32 atoms): 1,838 s on 32 vCPUs (Intel Xeon).", "r²SCAN phonons and stiffness of the strained crystal, in VASP, 4 runs (32 atoms): 2,334 to 3,662 s each on 32 vCPUs (AMD EPYC).", "PBEsol relaxation of the crystal, in VASP (4 atoms): 140 s on 16 vCPUs (AMD EPYC).", "PBEsol relaxations along the path, in VASP (4 atoms): 653 s on 16 vCPUs (AMD EPYC).", "RPBE relaxation of the crystal, in VASP (4 atoms): 71 s on 16 vCPUs (Intel Xeon).", "RPBE relaxations along the path, in VASP (4 atoms): 768 s on 16 vCPUs (AMD EPYC)."]}